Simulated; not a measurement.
{"formula": "YAgGa", "space_group": "Imm2", "property": "Bader charges", "method": {"name": "r²SCAN, with Bader's analysis of the density", "program": "our DFT code", "known_error": "In our tests on over 100 crystals, our DFT code's and VASP's mean charges of an element differed by 0.01 e in the median, and by about 0.3 e at most, in perchlorates, where our DFT code's match a calculation with all the electrons."}, "notes": ["A Bader charge is not an oxidation state: in a salt it's usually smaller, and in an alloy it also counts how the atoms share the space.", "Our own script averages the atoms' charges, and gives any maximum of the density on a bond between two like atoms of a non-metal or metalloid to those atoms.", "Electrons between the atoms, as in an electride, count as an atom's unless the density has a maximum there."], "caution": "The crystal's structure or ground state is in some doubt; see the notes after the results.", "values": {"mean_charges_e": {"Y": 1.68, "Ag": -1.01, "Ga": -0.67}, "mean_basin_volumes_Å3": {"Y": 16.4, "Ag": 24.5, "Ga": 21.9}}, "structure": {"cell": {"a": 4.554, "b": 7.031, "c": 7.834}, "sites": [["Y", "2a", 0, 0, 0], ["Y", "2b", 0, 0.5, 0.0529], ["Ag", "4d", 0, 0.2212, 0.3614], ["Ga", "4d", 0, 0.3002, 0.6934]], "relaxed_in": "r²SCAN", "starting_structure": "a guess, made by putting other elements into another crystal's structure, and relaxing or resizing it with learned potentials"}, "ground_state": {"method": "r²SCAN", "program": "our DFT code", "energy_above_hull_meV_per_atom": 0, "magnetic_order": "none"}, "notes_on_the_results": {"notes": ["The remaining notes are on the crystal's structure and ground state.", "Learned potentials relaxed some other structures of this formula and put them higher, and DFT didn't calculate them, so one may still be lower."]}, "run_times": {"this_property": ["Our DFT code, r²SCAN single point with Bader charges (6 atoms, 768 k-points): 28 s on 4 vCPUs (AMD EPYC)."]}}